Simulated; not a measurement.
{"reaction": "Ru(cymene)(tmm) + CH3 → Ru(cyclo[C(CH(CH3)2)CHCHC(CH2)CHCH])(tmm) + CH4", "what": "Abstraction in the gas: CH3 takes H from C.", "abbreviations": {"tmm": "trimethylenemethane, C4H6", "cymene": "p-cymene, C10H14"}, "about": "One reaction of two uncharged molecules in the gas. The first is a precursor for atomic layer or chemical vapour deposition, a fragment of one or the product of its earlier exchanges, and the other a co-reactant, etchant, by-product or radical that it may meet. Such reactions run where doses overlap, and are only analogues of those on a surface. The reaction was listed by rule, so the same pair may react faster in another way, and its molecules may never have been made. Each is taken as a monomer, though some, such as BH3 and many of Al's, dimerise. Formulas show which atoms are joined, and no multiple bonds.", "method": {"program": "PySCF 2.15.1, in Gaussian basis sets with density fitting. Elements beyond Kr have scalar-relativistic core potentials, and lighter ones no relativity.", "search": "The learned potential OrbMol-v2 searched each molecule's shapes, conformers and spins. It sought the path from random guesses with the bonds half made, and by drawing the free molecules together, and followed each saddle down on both sides. Isomers of one complex are taken to interconvert freely.", "structures": "The lowest few forms of each molecule and the lowest path's saddles were relaxed in ωB97X-D3(BJ), in def2-TZVP with def2-SVP on C and H. So were that path's intermediates, and the reactants' complex and the deepest one where the potential binds them by over 34 kJ/mol, in one whole spin. That functional also gave the harmonic vibrations (by finite differences), the dipoles, the Mayer bond orders and the Hirshfeld charges, whose free atoms are spherical, spin-restricted Hartree–Fock ones.", "energies": "Single points on those structures in def2-TZVPD, with no counterpoise correction. ωB97M-V is the main method, and each molecule has the spin that is lowest in it. Open shells are unrestricted, and so is a singlet saddle, pair's complex or molecule with a partly filled d shell, where ωB97X-D3(BJ) finds that lower. Those states were tested for stability only in that functional, from which the others start. The d⁰ molecules of Cr, Ru and Os were tested too, unless a doubt says otherwise, but are taken as open shells only where all four functionals prefer that by 8 kJ/mol or more, since exact exchange favours it. Other singlet molecules are restricted and untested. r²SCAN has no exact exchange, and usually puts barriers too low. Spin–orbit coupling is left out, but for the levels of free O, OH and halogen atoms, which are from separate first-order PBE0 runs in our DFT code.", "thermal_terms": "Ideal gases at 1 bar, of rigid rotors with unscaled harmonic vibrations, each in one conformer. The entropy of modes under about 100 cm⁻¹ is damped by Grimme's formula. All the methods share these terms.", "rates": "Transition-state theory from the free reactants over each saddle, with Eckart's tunnelling. That is in series with their meeting, as hard spheres 5 Å across, and with the products' parting, by detailed balance with such a meeting (or for a single product, with its falling apart at kT/h). They're forward rates, in the limit of high pressure, with any complex in a steady state. An error of 10 kJ/mol changes one eightfold at 300 °C. The shared entropies' error can be tenfold too, and isn't in the spread."}, "known_errors": ["Against measurements on small molecules, ωB97M-V missed three of our five marks. Its reaction enthalpies are off by 7 kJ/mol on average (8%) in 27 cases with no transition metal, which passed, and by 20 (24%) in 14 with one, which missed. Its 16 rates of abstraction are off threefold on average, which passed. Its 12 other rates are off twentyfold, and their changes between like cases by 106%, which missed. The worst are its only two of transition metals: Ti(NMe2)4 with NH3 is ten million times too slow, for no known reason, and Fe(CO)4 with H2, which changes spin, 20,000 times too fast. Its 20 activation energies are off by 7 kJ/mol (42%), which missed. In that order CCSD(T), which lacks that Ti case, is off by 6%, 16%, elevenfold, eightfold and 21%. Four more cases have no calculated rate. Nearly all the rates are of silanes and germanes, and none is of Mo, W, Ru, Rh or Ir, nor of an exchange between centres, a silylation, an addition to an oxo or a transfer of O.", "In 47 random cases with a rate, most of them small, a separate search from other random starts gave one over ten times higher in 1 (2%), by 300,000 times, and over ten times lower in 2.", "DFT refines only the potential's lowest saddle for a stage, unless that fails. "], "molecules": {"Ru(cymene)(tmm)": {"spin": "singlet", "reacting_bonds": ["C–H 1.10 Å, order 0.96"], "charges_e": ["Ru +0.34", "C -0.10"], "dipole_D": 2.53, "symmetry_number": 1}, "CH3": {"spin": "doublet", "dipole_D": 0.0, "symmetry_number": 6}, "Ru(cyclo[C(CH(CH3)2)CHCHC(CH2)CHCH])(tmm)": {"spin": "doublet", "charges_e": ["Ru +0.35"], "dipole_D": 2.05, "symmetry_number": 1}, "CH4": {"spin": "singlet", "reacting_bonds": ["C–H 1.10 Å, order 1.00"], "dipole_D": 0.0, "symmetry_number": 12}}, "reaction_enthalpy_at_298_K_kJ_mol": {"ωB97M-V": -54.0, "PW6B95-D3(BJ)": -66.5, "PBE0-D3(BJ)": -60.0, "r²SCAN-D4": -63.3, "range": "12.5 kJ/mol, 21% of their mean size", "signs": "agree"}, "of_which_zero_point_kJ_mol": 4.6, "reaction_entropy_at_298_K_J_mol_K": -13.2, "ωB97M-V_reaction_free_energy_at_1_bar_kJ_mol": {"100 °C": -49.1, "200 °C": -47.9, "300 °C": -46.5, "400 °C": -45.2}, "paths": [{"whole_spin": "doublet", "tries": 224, "path": "The lowest found. A lower one may exist.", "stages": [{"saddle_between": "the reactants' complex and the products' complex, by descents on the potential, whose saddle is like this one", "imaginary_mode_cm-1": "1801i", "enthalpy_over_the_free_reactants_at_298_K_kJ_mol": {"ωB97M-V": 46.4, "PW6B95-D3(BJ)": 34.5, "PBE0-D3(BJ)": 31.7, "r²SCAN-D4": 31.1, "range": "15.3 kJ/mol, 43% of their mean size", "signs": "agree"}, "of_which_zero_point_kJ_mol": -2.0, "entropy_at_298_K_J_mol_K": -147.0, "parting": ["C–H 1.31 Å, order 0.54"], "forming": ["C–H 1.38 Å, order 0.51"], "charge_on_the_first_reactants_atoms_e": 0.0, "spin_on_them": 0.49, "structure_Å": "Ru 0.00 0.00 0.00; C -0.54 -1.12 1.77; H -1.50 -1.65 1.72; H -0.32 -0.64 2.73; C 0.57 -1.65 1.02; C 0.20 -2.13 -0.29; H 0.99 -2.43 -0.98; H -0.75 -2.67 -0.39; C 1.73 -0.81 1.01; H 2.01 -0.30 1.94; H 2.57 -1.08 0.36; C 1.29 3.06 0.75; H 2.34 3.03 0.43; H 1.30 2.61 1.98; H 0.93 4.09 0.88; C 0.39 2.21 -0.07; C -0.95 1.97 0.31; H -1.32 2.39 1.25; C -1.82 1.14 -0.48; H -2.83 0.95 -0.12; C -1.35 0.52 -1.66; C -2.22 -0.38 -2.51; H -1.55 -1.17 -2.90; C -3.33 -1.08 -1.72; H -3.82 -1.83 -2.35; H -2.93 -1.57 -0.83; H -4.11 -0.36 -1.41; C -2.78 0.40 -3.70; H -3.36 -0.25 -4.37; H -1.98 0.87 -4.30; H -3.45 1.21 -3.35; C 0.01 0.76 -2.05; H 0.41 0.25 -2.93; C 0.87 1.56 -1.27; H 1.91 1.68 -1.56; C 1.26 2.16 3.28; H 1.03 3.05 3.89; H 2.25 1.73 3.46; H 0.45 1.41 3.26"}], "lowest_complexes_found": [{"what": "the reactants' complex", "enthalpy_over_the_free_reactants_at_298_K_kJ_mol": {"ωB97M-V": -5.1, "PW6B95-D3(BJ)": -5.6, "PBE0-D3(BJ)": -4.8, "r²SCAN-D4": -2.9, "range": "2.7 kJ/mol, of values near zero", "signs": "agree"}, "entropy_at_298_K_J_mol_K": -104.0, "parting": ["C–H 1.10 Å, order 0.96"], "forming": ["C–H 4.53 Å, order 0.00"], "charge_on_the_first_reactants_atoms_e": 0.0, "spin_on_them": 0.02}]}], "rates": {"°C": [100, 200, 300, 400], "log10_rate_constant_cm3_per_molecule_and_s": {"ωB97M-V": [-19.6, -18.5, -17.7, -17.1], "PW6B95-D3(BJ)": [-18.0, -17.2, -16.7, -16.2], "PBE0-D3(BJ)": [-17.6, -16.9, -16.4, -16.0], "r²SCAN-D4": [-17.5, -16.9, -16.3, -15.9], "range": [2.1, 1.6, 1.4, 1.2]}, "ωB97M-V_log10_chance_per_collision": [-10.3, -9.3, -8.6, -8.0], "ωB97M-V_limited_at_300_°C_by": "a saddle", "ωB97M-V_tunnelling_factor_at_the_highest_saddle": [12.0, 4.2, 2.6, 2.0]}, "run_times": ["search over shapes, conformers and spins, with the learned potential OrbMol-v2, 2 runs (34 to 35 atoms): 270 to 323 s each on 16 vCPUs (AMD EPYC).", "ωB97X-D3(BJ) relaxations and vibrations, and single points in four functionals, in PySCF, 2 runs (34 to 35 atoms): 7,254 to 8,471 s each on 16 vCPUs (AMD EPYC).", "search over shapes, conformers and spins, with the learned potential OrbMol-v2, 2 runs (4 to 5 atoms): 9 to 13 s each on 4 vCPUs (AMD EPYC, Intel Xeon).", "ωB97X-D3(BJ) relaxations and vibrations, and single points in four functionals, in PySCF, 2 runs (4 to 5 atoms): 15 to 17 s each on 4 vCPUs (AMD EPYC).", "search for a reaction's path, with the learned potential OrbMol-v2, 2 runs (39 atoms): 2,536 to 2,665 s each on 16 vCPUs (AMD EPYC).", "ωB97X-D3(BJ) saddle search and vibrations, and single points in four functionals, in PySCF (39 atoms): 13,142 s on 16 vCPUs (AMD EPYC).", "ωB97X-D3(BJ) relaxation of a complex, its vibrations, and single points in four functionals, in PySCF (39 atoms): 13,291 s on 16 vCPUs (Intel Xeon)."]}